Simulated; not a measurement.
{"series": "Local modes of C on a site of As paired with another defect, in In₀.₅Ga₀.₅As, with In and Ga in alternate (001) planes (the real alloy is mostly random)", "what_changes": "the partner, with the pair's charge", "about": "These values are gathered from the members' own records, and the series may have further members that aren't given here. A pair of members is compared in the methods that have both. The methods disagree on it if two put it in opposite orders, each by more than any stated margin, and it's otherwise too close to tell if one is within that margin. Signs are counted likewise. A percentage is null where the mean size is within the margin. Agreement between methods doesn't show that they're right.", "quantities": [{"quantity": "the harmonic wavenumber of the highest local vibrational mode of the defect's light atoms and their neighbours, in cm⁻¹", "methods_and_checks": ["Plane-wave PAW DFT in VASP, by finite displacements, in cells of 64 to 224 sites. Each method relaxes the defect itself, on one fixed lattice. A mode counts as local only outside the host's phonon bands, so a defect with none may still vibrate faster than one whose mode lies in a gap between them. Another method's value is for the mode that is highest in r²SCAN, though it may not be that method's own highest. It's r²SCAN's value times their ratio, which may be from a smaller cell or fewer k-points. A small v is a vacancy. For modes of heavier atoms, r²SCAN passed a check against 45 measured lines in semiconductors, with none in an oxide. It found no mode for one. Its harmonic values of the rest were 2.0% off on average and 9% at worst, and its changes between defects in one host were 8% off, with the right sign in 269 of the 270 that were over 3%. HSE06 was about 2% off, and PBEsol and RPBE 3 to 4% too low."], "members": [{"member": "C_As–C_As(+2)", "note": "In r²SCAN it lies 609% above the host's phonon bands. The light atom with the largest share is C (52%), which is nearest to C at 1.25 Å and Ga at 2.01 Å.", "r²SCAN": 1894.0, "HSE06": 1942.0, "PBEsol": 1831.0, "RPBE": 1833.0}, {"member": "C_As–Sn_In(0)", "note": "In r²SCAN it lies 95% above the host's phonon bands. The light atom with the largest share is C (95%), which is nearest to Ga at 2.09 Å and Ga at 2.09 Å.", "r²SCAN": 521.0, "HSE06": 534.0, "PBEsol": 513.0, "RPBE": 523.0}, {"member": "C_As–Te_As(0)", "note": "In r²SCAN it lies 115% above the host's phonon bands. The light atom with the largest share is C (93%), which is nearest to Ga at 2.01 Å and Ga at 2.05 Å.", "r²SCAN": 574.0, "HSE06": 581.0, "PBEsol": 565.0, "RPBE": 569.0}], "agreement": {"margin": 10.0, "all methods": {"on_each_member's_sign": {"agree": 3, "disagree": 0}, "on_each_pair's_order": {"agree": 3, "disagree": 0}}, "HSE06 against r²SCAN": {"on_each_member's_sign": {"agree": 3, "disagree": 0}, "on_each_pair's_order": {"agree": 3, "disagree": 0}, "mean_difference": 22.7, "mean_absolute_difference_as_percent_of_the_mean_size": 2.3, "mean_absolute_difference_in_changes_between_members_as_percent_of_their_mean_size": 3.0}, "PBEsol against r²SCAN": {"on_each_member's_sign": {"agree": 3, "disagree": 0}, "on_each_pair's_order": {"agree": 3, "disagree": 0}, "mean_difference": -26.7, "mean_absolute_difference_as_percent_of_the_mean_size": 2.7, "mean_absolute_difference_in_changes_between_members_as_percent_of_their_mean_size": 4.0}, "RPBE against r²SCAN": {"on_each_member's_sign": {"agree": 3, "disagree": 0}, "on_each_pair's_order": {"agree": 3, "disagree": 0}, "mean_difference": -21.3, "mean_absolute_difference_as_percent_of_the_mean_size": 2.3, "mean_absolute_difference_in_changes_between_members_as_percent_of_their_mean_size": 4.6}}}]}